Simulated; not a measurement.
{"film": "amorphous In–Ga oxide (In:Ga = 1:5)", "defect": "one H in an oxygen vacancy", "series": "Single H atoms in oxygen vacancies in amorphous In–Ga oxide (In:Ga = 1:5), from site to site", "method": "Plane-wave PAW DFT in our DFT code, at the one k-point (¼, ¼, ¼) and at the film's own fixed lattice. r²SCAN found the structures, with the middle of a smooth cutoff at 330 eV in the searches and then at 540 eV. HSE06, DD-PBE0 and HISS are single points at those structures, at 510 eV. DD-PBE0 has 1/ε∞ = 0.298 of exact exchange, by the film's calculated ε∞, and HISS is a double range-separated hybrid. An even number of electrons was relaxed without spin, and then tested for a lower magnetic state in r²SCAN, but in the hybrids only at saddles with a narrow gap. \"HSE06, relaxed\" is no single point, but has each structure converged again in HSE06. At each charge DFT relaxed starting structures about the site, and for a full shell that stayed there a learned potential proposed more. The lowest form at the site was taken, which needn't be the lowest in the cell. Where hops were searched, it then settled, step by step, into any lower minimum that it reaches with its electrons kept, either over less than 0.2 eV or, if that minimum is no hop away, by a way no higher than its lowest hop. Values are for the settled form unless they say otherwise. Only forms with the H on metal were searched, and a hydroxyl beside trapped electrons may lie lower. Further electrons count as the defect's if a metal within 4.2 Å of the H has a good share of them, so their trap may be a new bond beside it. Some starts at −1 moved metals or an O by 1 to 3 Å to make room for one, and how fast such a form arises is unknown. The learned potential followed up only the first round of those starts, and only where that gave a new or lower form. A hop moves an O or H by over 1.5 Å to another site, or changes what an H is bonded to. It keeps any trapped electrons at every minimum and saddle on its way, and in r²SCAN has a barrier back of at least 0.15 eV. Its barrier is r²SCAN's highest saddle over the start, with no zero-point energy or correction for images. Where it has several, those within 0.1 eV of that one were tested too, and some lower ones, as where its prefactor is large. Its rate adds the waiting time over any of them that lengthens the wait by a quarter or more in some method. An untested one may still be the slowest. A rate is along that one way, and counts no time in any minimum but the start. A hop's end may fall further. A single hop may be undone, so these aren't the activation energies of diffusion. Climbing-image nudged elastic bands (NEBs) ran towards the likeliest neighbouring minima. A saddle was sought at each hump, and any that converged was relaxed down both sides, until saddles, or NEBs with no hump, joined the two ends, or a few rounds had run. The lowest hops found are given, with each sort of end in turn. Rates are from harmonic transition-state theory with quantum modes and no thermal expansion, times Skodje and Truhlar's tunnelling factor for a parabolic barrier. A prefactor is one saddle's rate divided by exp(−barrier/kT), so it includes the zero-point energy, which the barrier leaves out. Every method's rate has r²SCAN's prefactor, in which any other mode within 15 cm⁻¹ of zero counts as 15. The modes are the whole cell's, at the lower cutoff. Structures and charges are r²SCAN's. In, Ga and Zn count as bonded to O within 2.65, 2.35 and 2.5 Å, and to H within 2.45, 2.2 and 2.25. A bond to O is broken or made if it passes that by 0.15 Å on both sides. Coordinates are in Å from the O, the vacant site, the H or the middle of two H.", "film's_making": "The film is modelled by 8 cubic, periodic and stoichiometric cells of 180 atoms, with no surface and no hydrogen of their own. A learned potential cooled each from a melt, at 10 K/ps from 1,900 to 700 K, at no pressure. r²SCAN relaxed the cells to zero pressure, though a cube keeps a shear stress of about 1 GPa, and aged them: it put a vacancy (neutral, and +2) or a proton at each O, or a hydride beside each metal atom, relaxed, undid that and relaxed again, and kept any form that was over 0.04 eV lower with no O–O or metal–metal bond. A wider search can still find lower ones. A sputtered or ALD film isn't made so, and its structure may differ.", "known_errors": "At 34 sites r²SCAN's search was repeated with twice the effort and another seed. Of their 50 lowest barriers, 37 stayed within 0.05 eV. The rest moved by a median of 24%, and three several-fold, mostly as the defect began in another form. At the full cutoff and with opposite finite differences, 12 hops' r²SCAN prefactors moved by 0.08 of a decade (root mean square; 20%), but the harmonic approximation itself wasn't tested. Converged again in cells eight times as large, in r²SCAN at the lower cutoff, 61 barriers moved by 0.10 eV (root mean square; 12% of their mean), and most where the defect rearranges the film widely. Nine more had saddles whose filled level lay over r²SCAN's conduction edge or within 0.3 eV of it, and at least four of those ionised. Even with their electrons kept at the defect, the nine fell by 25% on average (17% in HSE06 at those structures), and two by over 75%. At the same structures, 31 r²SCAN barriers differed in VASP by 0.05 eV (root mean square; 6%). Against the RPA at the same structures, 36 barriers of defects with H were on average 12% lower in r²SCAN, and 7 to 8% in HSE06 and DD-PBE0, while HISS's scattered by 12%. For 24 of bare vacancies, the root mean square difference was 5% in HSE06 and DD-PBE0, 10% in r²SCAN and 14% in HISS.", "lab_check": "We found no measured barrier or rate that is known to be this defect's, so these values are unchecked. Models of films' anneals and transistors' drift that were built on like calculations have missed their tests against measurements.", "cell": {"atoms": "In12 Ga60 O108", "side_Å": 12.94, "film's_density_g/cm³": 5.5}, "site": "cell 7, site 85 (InGa2), an O that was chosen at random, apart from its cell's others", "charges": [{"charge": "+1", "start": {"vacant_O_site_in_the_perfect_film": {"its_metals_(and_how_many_O_each_has)": "Ga at 1.87 Å (5 O), Ga at 1.94 Å (4 O), In at 2.16 Å (6 O)", "Bader_charge_e": -1.3, "electron's_potential_energy_over_the_mean_at_O_eV": -0.28}, "hydrogen_is": "H on metal", "hydrogen": [{"nearest_O_Å": 2.655, "its_metals": "Ga at 1.65 Å (4 O), In at 2.01 Å (5 O)", "Bader_charge_e": -0.45}]}, "search": "49 relaxations at neighbouring places, 26 NEBs and 28 saddles", "hops": [{"hop": "from H on metal to a hydroxyl", "saddles_on_the_way": 2, "H_moves_Å": [1.81], "film's_change": {"furthest_move": "Ga by 0.97 Å", "move_over_0.5_Å": "1 Ga and 1 O", "bonds_broken": "4 Ga–O", "bonds_made": "3 Ga–O"}, "saddle": {"its_unstable_mode_moves_most": "H", "hydrogen": [{"nearest_O_Å": 1.414, "next_O_Å": 2.53, "between_those_O_Å": 2.77, "nearest_O's_metals": "Ga at 1.91 Å (4 O), Ga at 1.92 Å (4 O), In at 2.27 Å (6 O)", "its_metals": "Ga at 1.72 Å (3 O)", "Bader_charge_e": 0.03}], "atoms_within_3.5_Å_of_the_moving_H_xyz": "H 0.00 0.00 0.00; O -0.50 0.80 -1.05; Ga -0.91 -1.02 1.05; In 1.35 0.71 1.98; O -2.11 -1.35 -0.37; O -0.68 1.59 1.86; Ga -2.12 0.01 -1.68; In -0.65 2.80 0.02; Ga 0.69 1.42 -2.42; O 1.59 2.39 0.70; Ga 3.00 -0.42 -0.79; O 2.44 0.85 -1.97; O 3.14 -0.03 0.95; O -0.70 -2.90 1.48; O -2.25 -0.90 2.35", "imaginary_wavenumber_cm⁻¹": 1184}, "end": {"hydrogen_is": "a hydroxyl", "hydrogen": [{"nearest_O_Å": 0.982, "next_O_Å": 2.43, "between_those_O_Å": 2.7, "nearest_O's_metals": "Ga at 1.96 Å (4 O), Ga at 1.98 Å (4 O), In at 2.35 Å (6 O)", "Bader_charge_e": 0.54}], "trapped_electrons": {"of_the_highest_filled_level": "Ga with 3 O has 23% (and gains 0.88 e), In with 5 O has 10% (and gains 0.27 e)", "closest_of_those_metals": "Ga–In at 2.76 Å, against 3.08 in the perfect film"}}, "end_over_the_start_eV": {"r²SCAN": 0.72, "HSE06": 0.72, "DD-PBE0": 0.77, "HISS": 0.86, "HSE06, relaxed": 0.72}, "barrier_eV": {"r²SCAN": 1.38, "HSE06": 1.49, "DD-PBE0": 1.56, "HISS": 1.69, "HSE06, relaxed": 1.49}, "barrier's_range_across_methods": {"eV": 0.31, "percent_of_their_mean": 20}, "repeats": [{"method": "Exact exchange with RPA correlation in our DFT code, on r²SCAN's orbitals, with a screening cutoff of 200 eV and at the same k-point and structures. The program warns of so coarse a mesh, but in one InGaZnO₄ cell a 2×2×2 one moved a level and two barriers by under 0.01 eV (about 1% of a barrier).", "barrier_eV": 1.64}], "zero-point_change_eV": -0.09, "rates": {"100 °C": {"prefactor_THz": 860.0, "log10_of_the_rate_per_second": {"r²SCAN": -3.7, "HSE06": -5.1, "DD-PBE0": -6.2, "HISS": -7.9, "HSE06, relaxed": -5.2}, "range_in_decades": 4.2, "H's_rate_over_D's": 3.2}, "250 °C": {"prefactor_THz": 310.0, "log10_of_the_rate_per_second": {"r²SCAN": 1.2, "HSE06": 0.2, "DD-PBE0": -0.6, "HISS": -1.8, "HSE06, relaxed": 0.2}, "range_in_decades": 3.0, "H's_rate_over_D's": 2.0}, "400 °C": {"prefactor_THz": 210.0, "log10_of_the_rate_per_second": {"r²SCAN": 4.0, "HSE06": 3.2, "DD-PBE0": 2.6, "HISS": 1.7, "HSE06, relaxed": 3.2}, "range_in_decades": 2.3, "H's_rate_over_D's": 1.7}}}, {"hop": "from H on metal to a hydroxyl", "saddles_on_the_way": 2, "H_moves_Å": [2.5], "film's_change": {"furthest_move": "O by 0.85 Å", "move_over_0.5_Å": "1 O and 1 Ga", "bonds_broken": "2 Ga–O", "bonds_made": "2 Ga–O"}, "saddle": {"its_unstable_mode_moves_most": "H", "hydrogen": [{"nearest_O_Å": 1.388, "next_O_Å": 2.49, "between_those_O_Å": 2.77, "nearest_O's_metals": "Ga at 1.90 Å (4 O), Ga at 1.92 Å (4 O), Ga at 2.21 Å (5 O)", "its_metals": "Ga at 1.77 Å (4 O)", "Bader_charge_e": 0.05}], "atoms_within_3.5_Å_of_the_moving_H_xyz": "H 0.00 0.00 0.00; O -0.53 -1.28 0.12; Ga -0.92 1.41 -0.53; Ga 1.02 -2.18 -0.54; O -2.18 0.81 0.89; O -2.06 0.48 -1.76; Ga -1.59 -1.35 -1.83; In 1.52 2.26 0.65; O 0.24 -1.73 -2.20; Ga -1.10 -1.94 1.81; O 0.59 1.50 2.45; Ga -1.27 1.11 2.47; O 1.41 -2.03 1.82; O -0.75 3.16 0.33; O 2.80 -1.76 -0.52; O -0.94 -0.58 3.19", "imaginary_wavenumber_cm⁻¹": 1277}, "end": {"hydrogen_is": "a hydroxyl", "hydrogen": [{"nearest_O_Å": 1.028, "next_O_Å": 1.48, "between_those_O_Å": 2.5, "nearest_O's_metals": "Ga at 1.92 Å (4 O), Ga at 2.02 Å (5 O), Ga at 2.18 Å (5 O)", "Bader_charge_e": 0.63}], "trapped_electrons": {"of_the_highest_filled_level": "Ga with 4 O has 24% (and gains 0.75 e), In with 4 O has 15% (and gains 0.43 e)", "closest_of_those_metals": "Ga–In at 2.65 Å, against 3.08 in the perfect film"}}, "end_over_the_start_eV": {"r²SCAN": 0.6, "HSE06": 0.58, "DD-PBE0": 0.64, "HISS": 0.76, "HSE06, relaxed": 0.58}, "barrier_eV": {"r²SCAN": 1.39, "HSE06": 1.5, "DD-PBE0": 1.6, "HISS": 1.78, "HSE06, relaxed": 1.5}, "barrier's_range_across_methods": {"eV": 0.39, "percent_of_their_mean": 25}, "zero-point_change_eV": -0.11, "rates": {"100 °C": {"prefactor_THz": 4000.0, "log10_of_the_rate_per_second": {"r²SCAN": -3.2, "HSE06": -4.7, "DD-PBE0": -6.0, "HISS": -8.5, "HSE06, relaxed": -4.7}, "range_in_decades": 5.3, "H's_rate_over_D's": 3.8}, "250 °C": {"prefactor_THz": 1100.0, "log10_of_the_rate_per_second": {"r²SCAN": 1.6, "HSE06": 0.6, "DD-PBE0": -0.3, "HISS": -2.1, "HSE06, relaxed": 0.6}, "range_in_decades": 3.8, "H's_rate_over_D's": 2.2}, "400 °C": {"prefactor_THz": 710.0, "log10_of_the_rate_per_second": {"r²SCAN": 4.4, "HSE06": 3.6, "DD-PBE0": 2.9, "HISS": 1.5, "HSE06, relaxed": 3.6}, "range_in_decades": 2.9, "H's_rate_over_D's": 1.8}}}, {"hop": "H moves among the metals", "saddles_on_the_way": 4, "H_moves_Å": [2.02], "film's_change": {"furthest_move": "O by 1.55 Å", "move_over_0.5_Å": "7 O, 3 Ga and 1 In", "bonds_broken": "1 In–O and 3 Ga–O", "bonds_made": "2 In–O and 6 Ga–O"}, "saddle": {"its_unstable_mode_moves_most": "H", "hydrogen": [{"nearest_O_Å": 2.565, "its_metals": "Ga at 1.77 Å (4 O)", "Bader_charge_e": -0.49}], "atoms_within_3.5_Å_of_the_moving_H_xyz": "H 0.00 0.00 0.00; Ga -1.50 -0.12 0.93; Ga 0.68 1.05 -1.81; O -0.81 1.30 2.06; O -2.42 1.15 -0.29; O -2.31 -1.39 -0.16; In 1.33 0.64 2.44; O 2.47 0.61 -1.48; O 1.53 2.31 1.24; In -1.11 2.85 0.28; O 0.12 2.76 -1.45; O -0.02 0.17 -3.21; O 2.96 -0.17 1.44; Ga 3.26 -0.66 -0.31; Ga -3.13 -0.25 -1.37", "imaginary_wavenumber_cm⁻¹": 251}, "end": {"hydrogen_is": "H on metal", "hydrogen": [{"nearest_O_Å": 2.683, "its_metals": "Ga at 1.62 Å (3 O)", "Bader_charge_e": -0.47}]}, "end_over_the_start_eV": {"r²SCAN": 1.56, "HSE06": 1.72, "DD-PBE0": 1.8, "HISS": 2.03, "HSE06, relaxed": 1.7}, "barrier_eV": {"r²SCAN": 1.78, "HSE06": 1.94, "DD-PBE0": 2.03, "HISS": 2.29, "HSE06, relaxed": 1.94}, "barrier's_range_across_methods": {"eV": 0.52, "percent_of_their_mean": 26}, "zero-point_change_eV": -0.1, "rates": {"100 °C": {"prefactor_THz": 95.0, "log10_of_the_rate_per_second": {"r²SCAN": -10.0, "HSE06": -12.3, "DD-PBE0": -13.5, "HISS": -17.0, "HSE06, relaxed": -12.2}, "range_in_decades": 7.0, "H's_rate_over_D's": 1.6}, "250 °C": {"prefactor_THz": 51.0, "log10_of_the_rate_per_second": {"r²SCAN": -3.4, "HSE06": -5.0, "DD-PBE0": -5.9, "HISS": -8.4, "HSE06, relaxed": -4.9}, "range_in_decades": 5.0, "H's_rate_over_D's": 1.4}, "400 °C": {"prefactor_THz": 39.0, "log10_of_the_rate_per_second": {"r²SCAN": 0.3, "HSE06": -1.0, "DD-PBE0": -1.6, "HISS": -3.6, "HSE06, relaxed": -0.9}, "range_in_decades": 3.9, "H's_rate_over_D's": 1.3}}}]}], "note_on_the_runs": "A run of rough relaxations has up to four, with the time of all and the steps of the longest.", "run_times": ["rough r²SCAN relaxations of a search, in our DFT code, 18 runs (180 atoms): 441 to 1,604 s each on 4 vCPUs (AMD EPYC, Intel Xeon).", "rough r²SCAN bands, with their saddles and descents, in our DFT code, 26 runs (180 atoms): 148 to 3,902 s each on 4 vCPUs (AMD EPYC, Intel Xeon).", "r²SCAN saddle search and single point, in our DFT code, 3 runs (180 atoms): 223 to 421 s each on 8 vCPUs (AMD EPYC, Intel Xeon).", "single points in HSE06, DD-PBE0, HISS, with the search for lower states, in our DFT code, 6 runs (180 atoms): 43 to 57 s each on one H100.", "HSE06 saddle search and single point, in our DFT code, 3 runs (180 atoms): 28 to 32 s each on one H100.", "r²SCAN relaxation and single point, in our DFT code, 3 runs (180 atoms): 176 to 217 s each on 8 vCPUs (AMD EPYC).", "HSE06 relaxation and single point, in our DFT code, 3 runs (180 atoms): 25 to 32 s each on one H100.", "the whole cell's rough r²SCAN force constants, by finite differences, in our DFT code, 4 runs (180 atoms): 203 to 228 s each on one H100.", "single point with r²SCAN, then the RPA, in our DFT code, 2 runs (180 atoms): 93 to 98 s each on one H100."]}